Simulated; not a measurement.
{"material": "R-3m RbDyS₂(10-14) on P-3m1 Ag₂BaS₂(10-11)", "family": "junctions of semiconductors and insulators", "design": {"substrate": "Ag2BaS2", "film": "RbDyS2", "fit": 1}, "method": "One abrupt interface between two stoichiometric slabs in vacuum, at 0 K, with the film strained to the substrate. Indices are on the axes of each space group's standard setting. Each crystal was relaxed beforehand in r²SCAN+rVV10 in VASP. The learned potential PET-MAD ranked its faces and endings, and with D3 chose the arrangement, and but for magnetic metals and some other magnets set the film's thinning and inner displacements and each slab's far face, which DFT holds as they are. r²SCAN+rVV10 in our DFT code (PAW, 480 eV, dipole correction) relaxed up to 6 Å on each side of the interface, and the same atoms of each slab alone, for up to three pairs of endings. The values are those of the pair with the highest work of separation less the cost of its two cuts, which is the potential's less what the bare slabs gain in DFT. Band edges are those of the unstrained bulk crystals in HSE06, plus any spin–orbit shift from r²SCAN in VASP, lined up by the atoms' potentials in each slab's middle, and followed to the interface along any field there.", "check_against_measurements": {"summary": "The valence offsets were compared with published measurements on 103 pairs, whatever face was measured, and the conduction offsets on 40, many of them derived from measured gaps. They were 0.91 and 0.93 eV off (root mean square). Half of the valence offsets were within 0.38 eV, but 19 missed by over 1 eV, and the worst by 3.9 eV. Sorted afterwards, those with a face that is said to be made neutral by a partly filled plane, or with a warning of a field, did no better than predicting no change, and those with a gap of over 6 eV were about 1.2 eV off. The work and the dipole are unchecked. About a fifth of the library was added after this comparison: most of its magnets, ordered alloys and semimetals, every crystal of over 24 atoms, and those with Pr, Nd or a noble gas.", "properties": {"valence offset": {"bar": "missed, with a mean error in a change of 0.92 eV, against a bar of 0.35 and 1.76 for predicting no change", "least_change_taken_as_resolved": "0.95 eV"}, "conduction offset": {"bar": "missed, with a mean error in a change of 0.70 eV, against a bar of 0.35 and 1.42 for predicting no change", "least_change_taken_as_resolved": "0.95 eV"}}}, "known_limit": "Where our DFT code holds a lanthanide's 4f shell in the core, it uses pslibrary's PAW files with an added f projector. That projector was set by agreement with VASP, so a repeat in VASP isn't wholly independent.", "warnings": ["The 4f electrons of Dy are held in the core, as for a trivalent atom, by pslibrary's PAW files with an added f projector that was set by agreement with VASP.", "Nothing tests how far the two crystals would react in time, or whether this interface could be grown. Other faces, endings or oxygen contents can give very different values."], "substrate": {"formula": "Ag2BaS2", "space_group": "P-3m1", "lattice_lengths_A": [4.353, 4.353, 7.203], "face": "(10-11)", "cells_in_the_ending": 1, "outer_planes_before_relaxing": "Ag, BaS at 0.8 Å, S at 1.2 Å, Ag at 1.9 Å", "on_the_relaxed_bare_face": "each element's outermost atom lies at a depth of 0.0 Å for S, 0.2 Å for Ag and 0.3 Å for Ba", "hse06_gap_eV": 1.99, "r2scan_rvv10_gap_without_spin_orbit_coupling_eV": 1.36, "spin_orbit_coupling_included": true, "bare_ionisation_energy_eV": 4.83, "bare_electron_affinity_eV": 2.84}, "film": {"formula": "RbDyS2", "space_group": "R-3m", "lattice_lengths_A": [4.041, 4.041, 22.827], "face": "(10-14)", "cells_in_the_ending": 1, "outer_planes_before_relaxing": "RbDyS, S at 0.5 Å, RbDyS at 3.1 Å", "on_the_relaxed_bare_face": "each element's outermost atom lies at a depth of 0.0 Å for Rb, 0.1 Å for S and 0.5 Å for Dy", "note": "The lattice lengths are the unstrained crystal's, and the bare levels the strained film's.", "hse06_gap_eV": 3.14, "r2scan_rvv10_gap_without_spin_orbit_coupling_eV": 2.6, "spin_orbit_coupling_included": true, "bare_ionisation_energy_eV": 5.1, "bare_electron_affinity_eV": 1.96}, "fit": "4 cells of RbDyS₂(10-14) on 4 of Ag₂BaS₂(10-11), with [20-2-1] along [1-210], in 141.5 Å² and 252 atoms; the film is strained by +0.6% and −2.5% in the plane and +0.7% along its normal", "values": {"valence_offset_eV": -0.35, "conduction_offset_eV": 0.8, "work_of_separation_J_per_m2": 0.67, "shortest_distance_across_A": 2.56, "interface_dipole_eV": -0.08, "alignment": "straddling (type I), with the lower conduction edge in Ag₂BaS₂ and the higher valence edge in Ag₂BaS₂"}, "standard_errors": {}, "definitions": {"valence_offset_eV": "The film's valence edge less the substrate's.", "conduction_offset_eV": "The film's conduction edge less the substrate's.", "work_of_separation_J_per_m2": "The energy to part the interface into two relaxed slabs, with the film still strained.", "shortest_distance_across_A": "The shortest distance between an atom of the substrate and one of the film.", "interface_dipole_eV": "How far joining raises the film's levels against the substrate's, from where a common vacuum level puts them."}, "search": ["the learned potential PET-MAD, with D3's dispersion, relaxed 32 placings, and has a work of separation of 0.69 J/m² for this one", "Ag₂BaS₂ ends, before relaxing and in one cell of its face, in Ag, BaS at 0.8 Å, S at 1.2 Å, Ag at 1.9 Å", "RbDyS₂ ends, before relaxing and in one cell of its face, in RbDyS, S at 0.5 Å, RbDyS at 3.1 Å", "the potential has no spin, and was given Y in place of Dy"], "other_endings": [], "bonding": "shortest distance across 2.56 Å (S–Ag, the film's atom first); contacts within 1.17 times their covalent radii and 0.7 Å of both atoms' shortest: S–Ag 2.8 per nm² at 2.56–2.76 Å, Dy–S 2.8 per nm² at 2.92–3.07 Å, S–Ba 2.8 per nm² at 3.03–3.33 Å, Rb–S 2.8 per nm² at 3.19–3.40 Å, Rb–Ag 0.7 per nm² at 3.43 Å, Rb–Ba 0.7 per nm² at 3.90 Å", "structure": {"cell_A": [[-8.705, 0.0, 0.0], [0.0, -16.259, 0.0], [0.0, 0.0, 56.0]], "symbols": "Ag S Ba S Ag Ag S Ba S Ag Ag S Ba S Ag Ag S Ba S Ag Ag S Ba S Ag Ag S Ba S Ag Ag S Ba S Ag Ag S Ba S Ag Ag S Ba S Ag Ag S Ba S Ag Ag S Ba S Ag Ag S Ba S Ag Ag S Ba S Ag Ag S Ba S Ag Ag S Ba S Ag Ag S Ba S Ag Ag S Ba S Ag Ag S Ba S Ag Ag S Ba S Ag Ag S Ba S Ag Ag S Ba S Ag Ag S Ba S Ag Ag S Ba S Ag Ag S Ba S Ag Ag S Ba S Ag Ag S Ba S Ag Ag S Ba S Ag Ag S Ba S Ag S Rb Dy S S Rb Dy S S Rb Dy S S Rb Dy S S Rb Dy S S Rb Dy S S Rb Dy S S Rb Dy S S Rb Dy S S Rb Dy S S Rb Dy S S Rb Dy S S Rb Dy S S Rb Dy S S Rb Dy S S Rb Dy S S Rb Dy S S Rb Dy S S Rb Dy S S Rb Dy S S Rb Dy S S Rb Dy S S Rb Dy S S Rb Dy S S Rb Dy S S Rb Dy S S Rb Dy S S Rb Dy S", "substrate_atoms": 140, "positions_from_the_learned_potential_A": [[-6.53, -5.76, 7.24], [-4.35, -4.48, 7.05], [-6.53, -2.33, 7.32], [-4.36, -0.15, 7.68], [-4.35, -7.04, 8.57], [-4.35, -4.16, 9.66], [-6.53, -2.82, 10.44], [-4.35, -0.63, 10.77], [-4.35, -6.5, 11.07], [-6.53, -5.17, 11.74], [-6.53, -2.43, 13.14], [-4.35, -1.08, 13.85], [-4.35, -6.99, 14.11], [-6.53, -4.78, 14.36], [-4.35, -3.42, 15.08], [-4.35, -0.68, 16.48], [-4.35, -7.46, 17.19], [-6.53, -5.24, 17.45], [-4.35, -3.03, 17.7], [-6.53, -1.68, 18.42], [-4.35, -7.06, 19.82], [-6.53, -5.71, 20.53], [-4.35, -3.5, 20.79], [-6.53, -1.28, 21.04], [-6.53, -8.06, 21.76], [-6.53, -5.32, 23.16], [-4.28, -3.94, 23.79], [-6.44, -1.72, 24.13], [-6.69, -7.67, 24.44], [-4.51, -6.41, 25.04], [-4.59, -3.71, 26.25], [-6.27, -2.16, 27.24], [-6.9, -8.1, 27.62], [-4.79, -5.87, 27.62], [-6.97, -4.48, 28.28], [-2.18, -5.76, 7.24], [-0.0, -4.48, 7.05], [-2.18, -2.33, 7.32], [-0.0, -0.15, 7.68], [-0.0, -7.04, 8.57], [-0.0, -4.16, 9.66], [-2.18, -2.82, 10.44], [-0.0, -0.63, 10.77], [-0.0, -6.5, 11.07], [-2.18, -5.17, 11.74], [-2.18, -2.43, 13.14], [-8.71, -1.08, 13.85], [-8.71, -6.99, 14.11], [-2.18, -4.78, 14.36], [-8.71, -3.42, 15.08], [-0.0, -0.68, 16.48], [-8.71, -7.46, 17.19], [-2.18, -5.24, 17.45], [-0.0, -3.03, 17.7], [-2.18, -1.68, 18.42], [-0.0, -7.06, 19.82], [-2.18, -5.71, 20.53], [-8.71, -3.5, 20.79], [-2.18, -1.28, 21.04], [-2.18, -8.06, 21.76], [-2.18, -5.32, 23.16], [-8.64, -3.97, 23.87], [-2.08, -1.76, 24.21], [-2.27, -7.66, 24.35], [-0.14, -6.34, 25.17], [-0.03, -3.53, 26.36], [-1.73, -2.11, 27.55], [-2.6, -8.03, 27.42], [-0.4, -5.93, 27.81], [-2.63, -4.47, 28.15], [-4.35, -13.89, 7.24], [-2.18, -12.61, 7.05], [-4.35, -10.46, 7.32], [-2.18, -8.28, 7.68], [-2.18, -15.17, 8.57], [-2.18, -12.29, 9.66], [-4.35, -10.95, 10.44], [-2.18, -8.76, 10.77], [-2.18, -14.63, 11.07], [-4.35, -13.3, 11.74], [-4.35, -10.56, 13.14], [-2.18, -9.21, 13.85], [-2.18, -15.12, 14.11], [-4.35, -12.9, 14.36], [-2.18, -11.55, 15.08], [-2.18, -8.81, 16.48], [-2.18, -15.59, 17.19], [-4.35, -13.37, 17.45], [-2.18, -11.16, 17.7], [-4.35, -9.81, 18.42], [-2.18, -15.19, 19.82], [-4.35, -13.84, 20.53], [-2.18, -11.63, 20.79], [-4.35, -9.41, 21.04], [-4.35, -16.19, 21.76], [-4.35, -13.44, 23.16], [-2.22, -12.09, 23.88], [-4.44, -9.86, 24.13], [-4.19, -15.79, 24.41], [-2.01, -14.5, 25.14], [-2.03, -11.73, 26.37], [-4.65, -10.25, 27.2], [-3.95, -16.23, 27.56], [-1.72, -14.04, 27.76], [-3.94, -12.57, 28.23], [-0.0, -13.89, 7.24], [-6.53, -12.61, 7.05], [-0.0, -10.46, 7.32], [-6.53, -8.28, 7.68], [-6.53, -15.17, 8.57], [-6.53, -12.29, 9.66], [-0.0, -10.95, 10.44], [-6.53, -8.76, 10.77], [-6.53, -14.63, 11.07], [-8.71, -13.3, 11.74], [-0.0, -10.56, 13.14], [-6.53, -9.21, 13.85], [-6.53, -15.12, 14.11], [-0.0, -12.9, 14.36], [-6.53, -11.55, 15.08], [-6.53, -8.81, 16.48], [-6.53, -15.59, 17.19], [-8.71, -13.37, 17.45], [-6.53, -11.16, 17.7], [-8.71, -9.81, 18.42], [-6.53, -15.19, 19.82], [-8.71, -13.84, 20.53], [-6.53, -11.63, 20.79], [-0.0, -9.41, 21.04], [-8.71, -16.19, 21.76], [-0.0, -13.44, 23.16], [-6.6, -12.08, 23.79], [-0.07, -9.88, 24.2], [-8.59, -15.8, 24.4], [-6.38, -14.56, 25.07], [-6.3, -11.85, 26.25], [-0.42, -10.25, 27.65], [-8.27, -16.17, 27.53], [-6.11, -14.0, 27.65], [-8.2, -12.59, 28.23], [-6.04, -0.05, 48.88], [-3.45, -14.28, 48.95], [-7.74, -14.28, 48.42], [-0.92, -0.05, 48.41], [-7.81, -14.28, 45.78], [-5.27, -0.05, 45.67], [-0.99, -0.06, 45.65], [-2.8, -2.09, 45.42], [-0.89, -0.05, 42.88], [-7.08, -14.28, 42.64], [-2.73, -14.29, 42.63], [-4.57, -0.07, 42.39], [-2.67, -14.28, 39.88], [-0.16, -0.06, 39.63], [-4.51, -0.06, 39.63], [-6.36, -2.1, 39.38], [-4.46, -0.05, 36.87], [-1.95, -14.28, 36.63], [-6.3, -14.29, 36.63], [-8.14, -0.07, 36.38], [-6.23, -14.3, 33.89], [-3.7, -0.08, 33.69], [-8.07, -0.07, 33.59], [-1.17, -2.09, 33.35], [-8.12, -0.05, 30.73], [-5.58, -14.28, 30.78], [-1.34, -14.26, 30.65], [-3.07, -0.09, 30.53], [-6.04, -4.12, 48.88], [-3.45, -2.08, 48.95], [-7.74, -2.09, 48.42], [-0.92, -4.12, 48.41], [-7.81, -2.09, 45.78], [-5.27, -4.12, 45.67], [-0.99, -4.12, 45.65], [-2.8, -6.15, 45.42], [-0.89, -4.11, 42.88], [-7.08, -2.09, 42.64], [-2.73, -2.09, 42.63], [-4.57, -4.13, 42.39], [-2.67, -2.08, 39.88], [-0.16, -4.12, 39.63], [-4.51, -4.13, 39.63], [-6.36, -6.16, 39.38], [-4.46, -4.11, 36.87], [-1.95, -2.09, 36.63], [-6.3, -2.09, 36.63], [-8.14, -4.13, 36.38], [-6.21, -2.08, 33.85], [-3.65, -4.12, 33.75], [-8.02, -4.12, 33.6], [-1.12, -6.17, 33.38], [-7.96, -4.08, 30.83], [-5.52, -2.15, 30.55], [-1.26, -2.12, 30.58], [-2.92, -4.18, 30.68], [-6.04, -8.18, 48.88], [-3.45, -6.15, 48.95], [-7.74, -6.15, 48.42], [-0.92, -8.18, 48.41], [-7.81, -6.15, 45.78], [-5.27, -8.18, 45.67], [-0.99, -8.19, 45.65], [-2.8, -10.22, 45.42], [-0.89, -8.18, 42.88], [-7.08, -6.16, 42.64], [-2.73, -6.16, 42.63], [-4.57, -8.2, 42.39], [-2.67, -6.15, 39.88], [-0.16, -8.19, 39.63], [-4.51, -8.19, 39.63], [-6.36, -10.23, 39.38], [-4.46, -8.18, 36.87], [-1.95, -6.16, 36.63], [-6.3, -6.16, 36.63], [-8.14, -8.2, 36.38], [-6.18, -6.15, 33.89], [-3.66, -8.21, 33.61], [-8.01, -8.21, 33.6], [-1.14, -10.21, 33.34], [-7.89, -8.2, 30.8], [-5.35, -6.16, 30.79], [-1.04, -6.14, 30.64], [-2.84, -8.19, 30.44], [-6.04, -12.25, 48.88], [-3.45, -10.21, 48.95], [-7.74, -10.22, 48.42], [-0.92, -12.25, 48.41], [-7.81, -10.22, 45.78], [-5.27, -12.25, 45.67], [-0.99, -12.25, 45.65], [-2.8, -14.28, 45.42], [-0.89, -12.24, 42.88], [-7.08, -10.22, 42.64], [-2.73, -10.22, 42.63], [-4.57, -12.26, 42.39], [-2.67, -10.21, 39.88], [-0.16, -12.25, 39.63], [-4.51, -12.26, 39.63], [-6.36, -14.29, 39.38], [-4.46, -12.24, 36.87], [-1.95, -10.22, 36.63], [-6.3, -10.22, 36.63], [-8.14, -12.26, 36.38], [-6.19, -10.24, 33.86], [-3.68, -12.24, 33.72], [-8.06, -12.26, 33.62], [-1.21, -14.3, 33.4], [-8.06, -12.32, 30.87], [-5.49, -10.3, 30.51], [-1.1, -10.25, 30.57], [-3.01, -12.18, 30.6]], "relaxed_positions_A": [[-6.53, -5.76, 7.24], [-4.35, -4.48, 7.05], [-6.53, -2.33, 7.32], [-4.36, -0.15, 7.68], [-4.35, -7.04, 8.57], [-4.35, -4.16, 9.66], [-6.53, -2.82, 10.44], [-4.35, -0.63, 10.77], [-4.35, -6.5, 11.07], [-6.53, -5.17, 11.74], [-6.53, -2.43, 13.14], [-4.35, -1.08, 13.85], [-4.35, -6.99, 14.11], [-6.53, -4.78, 14.36], [-4.35, -3.42, 15.08], [-4.35, -0.68, 16.48], [-4.35, -7.46, 17.19], [-6.53, -5.24, 17.45], [-4.35, -3.03, 17.7], [-6.53, -1.68, 18.42], [-4.35, -7.06, 19.82], [-6.53, -5.71, 20.53], [-4.35, -3.5, 20.79], [-6.53, -1.28, 21.04], [-6.53, -8.06, 21.76], [-6.53, -5.32, 23.16], [-4.29, -3.95, 23.79], [-6.44, -1.72, 24.14], [-6.69, -7.66, 24.43], [-4.51, -6.38, 25.03], [-4.62, -3.71, 26.25], [-6.28, -2.15, 27.25], [-6.9, -8.08, 27.62], [-4.77, -5.86, 27.63], [-6.97, -4.48, 28.27], [-2.18, -5.76, 7.24], [-0.0, -4.48, 7.05], [-2.18, -2.33, 7.32], [-0.0, -0.15, 7.68], [-0.0, -7.04, 8.57], [-0.0, -4.16, 9.66], [-2.18, -2.82, 10.44], [-0.0, -0.63, 10.77], [-0.0, -6.5, 11.07], [-2.18, -5.17, 11.74], [-2.18, -2.43, 13.14], [-8.71, -1.08, 13.85], [-8.71, -6.99, 14.11], [-2.18, -4.78, 14.36], [-8.71, -3.42, 15.08], [0.0, -0.68, 16.48], [-8.71, -7.46, 17.19], [-2.18, -5.24, 17.45], [0.0, -3.03, 17.7], [-2.18, -1.68, 18.42], [0.0, -7.06, 19.82], [-2.18, -5.71, 20.53], [-8.71, -3.5, 20.79], [-2.18, -1.28, 21.04], [-2.18, -8.06, 21.76], [-2.18, -5.32, 23.16], [-8.65, -3.97, 23.87], [-2.09, -1.75, 24.22], [-2.28, -7.65, 24.35], [-0.15, -6.32, 25.16], [-0.05, -3.55, 26.36], [-1.73, -2.11, 27.56], [-2.59, -8.03, 27.42], [-0.4, -5.91, 27.8], [-2.65, -4.43, 28.15], [-4.35, -13.89, 7.24], [-2.18, -12.61, 7.05], [-4.35, -10.46, 7.32], [-2.18, -8.28, 7.68], [-2.18, -15.17, 8.57], [-2.18, -12.29, 9.66], [-4.35, -10.95, 10.44], [-2.18, -8.76, 10.77], [-2.18, -14.63, 11.07], [-4.35, -13.3, 11.74], [-4.35, -10.56, 13.14], [-2.18, -9.21, 13.85], [-2.18, -15.12, 14.11], [-4.35, -12.9, 14.36], [-2.18, -11.55, 15.08], [-2.18, -8.81, 16.48], [-2.18, -15.59, 17.19], [-4.35, -13.37, 17.45], [-2.18, -11.16, 17.7], [-4.35, -9.81, 18.42], [-2.18, -15.19, 19.82], [-4.35, -13.84, 20.53], [-2.18, -11.63, 20.79], [-4.35, -9.41, 21.04], [-4.35, -16.19, 21.76], [-4.35, -13.44, 23.16], [-2.22, -12.09, 23.88], [-4.44, -9.85, 24.13], [-4.2, -15.79, 24.41], [-2.01, -14.47, 25.12], [-2.01, -11.73, 26.37], [-4.65, -10.24, 27.21], [-3.97, -16.21, 27.56], [-1.74, -14.03, 27.75], [-3.94, -12.57, 28.21], [-0.0, -13.89, 7.24], [-6.53, -12.61, 7.05], [-0.0, -10.46, 7.32], [-6.53, -8.28, 7.68], [-6.53, -15.17, 8.57], [-6.53, -12.29, 9.66], [-0.0, -10.95, 10.44], [-6.53, -8.76, 10.77], [-6.53, -14.63, 11.07], [-8.71, -13.3, 11.74], [0.0, -10.56, 13.14], [-6.53, -9.21, 13.85], [-6.53, -15.12, 14.11], [0.0, -12.9, 14.36], [-6.53, -11.55, 15.08], [-6.53, -8.81, 16.48], [-6.53, -15.59, 17.19], [-8.71, -13.37, 17.45], [-6.53, -11.16, 17.7], [-8.71, -9.81, 18.42], [-6.53, -15.19, 19.82], [-8.71, -13.84, 20.53], [-6.53, -11.63, 20.79], [0.0, -9.41, 21.04], [-8.71, -16.19, 21.76], [0.0, -13.44, 23.16], [-6.59, -12.09, 23.79], [-0.07, -9.87, 24.21], [-8.58, -15.79, 24.39], [-6.38, -14.52, 25.06], [-6.27, -11.85, 26.26], [-0.42, -10.24, 27.65], [-8.3, -16.16, 27.53], [-6.13, -14.0, 27.66], [-8.21, -12.57, 28.23], [-6.05, -0.06, 48.86], [-3.46, -14.28, 48.93], [-7.75, -14.28, 48.41], [-0.93, -0.06, 48.4], [-7.82, -14.28, 45.77], [-5.27, -0.06, 45.66], [-1.0, -0.06, 45.64], [-2.81, -2.09, 45.41], [-0.89, -0.05, 42.87], [-7.09, -14.29, 42.62], [-2.74, -14.29, 42.62], [-4.58, -0.07, 42.38], [-2.68, -14.28, 39.86], [-0.17, -0.06, 39.62], [-4.52, -0.06, 39.62], [-6.37, -2.1, 39.37], [-4.46, -0.05, 36.86], [-1.95, -14.29, 36.61], [-6.31, -14.29, 36.61], [-8.15, -0.07, 36.37], [-6.24, -14.3, 33.88], [-3.7, -0.08, 33.68], [-8.07, -0.07, 33.59], [-1.17, -2.1, 33.34], [-8.12, -0.05, 30.73], [-5.57, -14.28, 30.78], [-1.33, -14.26, 30.66], [-3.06, -0.08, 30.52], [-6.05, -4.12, 48.86], [-3.46, -2.09, 48.93], [-7.75, -2.09, 48.41], [-0.93, -4.12, 48.4], [-7.82, -2.09, 45.77], [-5.27, -4.12, 45.66], [-1.0, -4.12, 45.64], [-2.81, -6.16, 45.41], [-0.89, -4.12, 42.87], [-7.09, -2.09, 42.62], [-2.74, -2.1, 42.62], [-4.58, -4.14, 42.38], [-2.68, -2.09, 39.86], [-0.17, -4.13, 39.62], [-4.52, -4.13, 39.62], [-6.37, -6.17, 39.37], [-4.46, -4.12, 36.86], [-1.95, -2.09, 36.61], [-6.31, -2.1, 36.61], [-8.15, -4.14, 36.37], [-6.21, -2.08, 33.85], [-3.66, -4.12, 33.73], [-8.03, -4.12, 33.61], [-1.12, -6.17, 33.37], [-7.95, -4.08, 30.82], [-5.52, -2.15, 30.54], [-1.25, -2.13, 30.59], [-2.91, -4.19, 30.68], [-6.05, -8.19, 48.86], [-3.46, -6.15, 48.93], [-7.75, -6.15, 48.41], [-0.93, -8.19, 48.4], [-7.82, -6.15, 45.77], [-5.27, -8.19, 45.66], [-1.0, -8.19, 45.64], [-2.81, -10.22, 45.41], [-0.89, -8.18, 42.87], [-7.09, -6.16, 42.62], [-2.74, -6.16, 42.62], [-4.58, -8.2, 42.38], [-2.68, -6.15, 39.86], [-0.17, -8.19, 39.62], [-4.52, -8.19, 39.62], [-6.37, -10.23, 39.37], [-4.46, -8.18, 36.86], [-1.95, -6.16, 36.61], [-6.31, -6.16, 36.61], [-8.15, -8.2, 36.37], [-6.19, -6.15, 33.89], [-3.67, -8.21, 33.6], [-8.01, -8.21, 33.6], [-1.14, -10.21, 33.34], [-7.89, -8.2, 30.8], [-5.35, -6.16, 30.8], [-1.03, -6.14, 30.65], [-2.83, -8.18, 30.44], [-6.05, -12.25, 48.86], [-3.46, -10.22, 48.93], [-7.75, -10.22, 48.41], [-0.93, -12.25, 48.4], [-7.82, -10.22, 45.77], [-5.27, -12.25, 45.66], [-1.0, -12.25, 45.64], [-2.81, -14.28, 45.41], [-0.89, -12.25, 42.87], [-7.09, -10.22, 42.62], [-2.74, -10.23, 42.62], [-4.58, -12.27, 42.38], [-2.68, -10.22, 39.86], [-0.17, -12.26, 39.62], [-4.52, -12.26, 39.62], [-6.37, -14.3, 39.37], [-4.46, -12.25, 36.86], [-1.95, -10.22, 36.61], [-6.31, -10.23, 36.61], [-8.15, -12.27, 36.37], [-6.2, -10.25, 33.85], [-3.69, -12.24, 33.71], [-8.07, -12.26, 33.62], [-1.2, -14.3, 33.39], [-8.05, -12.33, 30.87], [-5.49, -10.3, 30.5], [-1.09, -10.25, 30.57], [-3.0, -12.18, 30.6]], "largest_force_eV_per_A": 0.024}, "run_times": ["structure search with the learned potential PET-MAD and D3 (252 atoms): 454 s on 16 vCPUs (AMD EPYC).", "r²SCAN+rVV10 potentials and edges of a bulk crystal in our DFT code, 2 runs (4 to 5 atoms): 4 to 6 s each on 16 vCPUs (AMD EPYC).", "HSE06 band edges of a bulk crystal in our DFT code (5 atoms): 7 s on 16 vCPUs (AMD EPYC).", "HSE06 band edges of a bulk crystal in our DFT code (4 atoms): 16 s on 16 vCPUs (AMD EPYC).", "r²SCAN+rVV10 relaxation of a slab in our DFT code, 3 runs (112 to 252 atoms): 166 to 1,374 s each on 16 vCPUs (Intel Xeon).", "r²SCAN+rVV10 single point of a slab in our DFT code (252 atoms): 490 s on 60 vCPUs (AMD EPYC).", "r²SCAN+rVV10 single point of a slab in our DFT code, 2 runs (112 to 140 atoms): 243 to 254 s each on 16 vCPUs (Intel Xeon)."]}